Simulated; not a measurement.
{"material": "amorphous Si₄₆La₂₆Sr₁₈Ti₁₀ oxide", "family": "silicate, aluminate and oxynitride glasses", "design": {"Al": 0, "Mg": 0, "Sr": 18, "La": 26, "Y": 0, "Sc": 0, "Ta": 0, "Ti": 10, "nitrogen": 0}, "nominal_atomic_percent": {"Si": 17.1, "La": 9.66, "Sr": 6.69, "Ti": 3.72, "O": 62.83}, "method": "One small cell of this glass, which a learned potential quenched from the melt. r²SCAN in the DFT code relaxed the atoms without spin, in a cell whose volume the potential had set, and HSE06 was run on the result. A gap lies between a cell's highest filled and lowest empty levels at Γ, so tail and defect states count. The formation energy is from the elements' crystals and O₂ and N₂ molecules, with no correction. The quench is many orders of magnitude faster than any real melt's, and the glass has no hydrogen or pores, so a deposited film may be denser or lighter. This composition may crystallise or unmix when it is really melted.", "check_against_measurements": "None of these values has been checked against measurements.", "atoms_in_the_cell": {"La": 8, "O": 52, "Si": 14, "Sr": 6, "Ti": 3}, "shows_crystalline_order": false, "formation_energy_ev_per_atom": -3.286, "r2scan_gap_ev": 3.907, "hse06_gap_ev": 5.221, "relaxation": {"converged": true, "steps": 7, "energy_change_ev": -0.151, "largest_force_left_ev_per_angstrom": 0.04}, "structure_from_the_learned_potential": {"cubic_cell_side_angstrom": 10.72, "positions_angstrom": {"La": [[8.241, 5.461, 8.525], [3.664, 1.926, 1.211], [1.925, 8.294, 5.793], [6.951, 9.308, 5.145], [9.039, 8.733, 1.932], [0.608, 4.208, 3.779], [5.741, 6.227, 1.28], [0.603, 7.533, 9.876]], "O": [[1.819, 0.733, 9.987], [6.047, 6.059, 8.173], [4.043, 4.297, 0.263], [7.211, 9.851, 0.942], [4.642, 10.592, 1.707], [9.615, 4.408, 2.211], [6.294, 0.218, 6.842], [9.394, 2.997, 4.915], [5.523, 2.136, 10.45], [8.701, 7.939, 4.142], [8.69, 0.712, 9.231], [2.68, 8.489, 10.39], [1.604, 9.746, 4.016], [1.688, 5.432, 10.467], [2.065, 3.859, 1.869], [3.715, 7.368, 8.189], [6.724, 4.522, 10.229], [1.625, 0.232, 1.762], [5.28, 7.793, 10.376], [5.784, 8.455, 2.744], [3.798, 1.627, 7.666], [4.526, 9.772, 8.907], [8.927, 7.119, 6.582], [5.019, 5.007, 3.803], [8.297, 5.407, 4.811], [1.03, 1.722, 3.796], [4.482, 2.386, 3.415], [10.713, 9.558, 0.24], [3.162, 6.899, 4.445], [8.742, 9.692, 6.785], [5.57, 8.066, 6.447], [2.696, 4.242, 4.921], [0.117, 6.434, 4.832], [0.349, 8.527, 7.552], [6.86, 3.211, 4.44], [3.522, 10.109, 6.008], [2.054, 3.38, 8.792], [6.29, 3.569, 1.936], [9.77, 5.3, 10.411], [9.902, 2.991, 9.142], [10.565, 6.924, 1.512], [8.056, 6.484, 1.35], [8.085, 2.481, 0.434], [1.003, 1.308, 7.017], [9.988, 10.603, 3.034], [10.349, 1.446, 0.548], [3.329, 6.313, 1.683], [8.899, 7.997, 8.953], [0.154, 5.545, 8.11], [6.872, 0.085, 3.306], [4.368, 5.589, 6.351], [7.813, 3.74, 6.91]], "Si": [[3.75, 5.456, 4.822], [0.732, 0.242, 0.379], [5.607, 3.51, 3.451], [9.448, 8.427, 7.472], [6.08, 9.965, 2.122], [9.491, 5.695, 1.26], [8.093, 3.873, 5.334], [9.274, 6.709, 5.018], [6.597, 3.157, 0.327], [2.742, 5.019, 0.938], [5.0, 6.818, 7.25], [4.024, 8.332, 9.544], [0.814, 0.223, 3.268], [9.227, 1.887, 10.141]], "Sr": [[3.137, 8.62, 2.256], [2.927, 1.737, 5.183], [9.239, 1.417, 6.971], [4.669, 3.945, 8.642], [8.609, 1.89, 2.795], [7.068, 9.679, 9.296]], "Ti": [[4.608, 10.68, 7.3], [0.525, 4.39, 9.326], [2.062, 1.639, 8.35]]}}, "structure_relaxed_by_dft": {"cubic_cell_side_angstrom": 10.72, "positions_angstrom": {"La": [[8.229, 5.461, 8.536], [3.605, 1.942, 1.211], [1.93, 8.295, 5.771], [6.908, 9.301, 5.138], [9.021, 8.736, 1.958], [0.635, 4.251, 3.786], [5.72, 6.257, 1.318], [0.61, 7.538, 9.864]], "O": [[1.77, 0.654, 9.938], [6.028, 6.048, 8.196], [4.049, 4.318, 0.322], [7.176, 9.782, 0.908], [4.646, 10.618, 1.704], [9.646, 4.428, 2.224], [6.254, 0.225, 6.829], [9.398, 2.959, 4.897], [5.5, 2.144, 10.499], [8.653, 7.937, 4.159], [8.675, 0.726, 9.203], [2.658, 8.519, 10.381], [1.639, 9.819, 4.033], [1.717, 5.469, 10.434], [2.025, 3.9, 1.844], [3.699, 7.378, 8.188], [6.71, 4.511, 10.216], [1.601, 0.218, 1.727], [5.244, 7.765, 10.389], [5.734, 8.457, 2.734], [3.799, 1.666, 7.668], [4.543, 9.77, 8.939], [8.929, 7.072, 6.591], [5.025, 5.008, 3.784], [8.345, 5.385, 4.781], [1.082, 1.766, 3.749], [4.517, 2.388, 3.388], [10.646, 9.542, 0.227], [3.161, 6.88, 4.453], [8.72, 9.671, 6.817], [5.563, 8.051, 6.458], [2.736, 4.209, 4.919], [0.119, 6.48, 4.816], [0.343, 8.483, 7.514], [6.865, 3.21, 4.453], [3.541, 10.099, 6.066], [2.073, 3.346, 8.917], [6.339, 3.603, 1.945], [9.767, 5.287, 10.421], [9.909, 2.984, 9.141], [10.554, 6.946, 1.49], [8.052, 6.476, 1.361], [8.075, 2.471, 0.414], [1.044, 1.383, 6.997], [9.998, 10.636, 3.06], [10.331, 1.424, 0.527], [3.289, 6.357, 1.68], [8.92, 7.94, 8.944], [0.191, 5.476, 8.122], [6.919, 0.03, 3.272], [4.378, 5.582, 6.357], [7.871, 3.75, 6.896]], "Si": [[3.765, 5.437, 4.828], [0.696, 0.206, 0.348], [5.632, 3.515, 3.443], [9.443, 8.394, 7.462], [6.071, 9.95, 2.099], [9.49, 5.707, 1.266], [8.124, 3.868, 5.32], [9.265, 6.716, 5.013], [6.596, 3.163, 0.342], [2.735, 5.05, 0.942], [4.993, 6.812, 7.266], [4.008, 8.335, 9.547], [0.83, 0.262, 3.249], [9.22, 1.882, 10.122]], "Sr": [[3.13, 8.654, 2.227], [2.966, 1.713, 5.184], [9.291, 1.417, 6.97], [4.654, 3.951, 8.703], [8.633, 1.916, 2.772], [7.092, 9.668, 9.262]], "Ti": [[4.6, 10.696, 7.347], [0.528, 4.388, 9.38], [2.057, 1.645, 8.365]]}}, "run_times": ["a learned potential's quench at 7 K/ps in LAMMPS, 4 melts to a run, 4 runs (398 to 401 atoms): 2,965 to 3,030 s each on 4 vCPUs (AMD EPYC).", "a learned potential's quench of 6 small cells in LAMMPS (81 atoms): 294 s on 4 vCPUs (AMD EPYC).", "r²SCAN relaxation, 6 runs (81 to 83 atoms): 55 to 161 s each on 16 vCPUs (Intel Xeon).", "r²SCAN single point, 6 runs (81 to 83 atoms): 8 to 16 s each on 16 vCPUs (Intel Xeon).", "HSE06 single point, 6 runs (81 to 83 atoms): 21 to 38 s each on 16 vCPUs (Intel Xeon)."]}